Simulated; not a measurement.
{"material": "P6₃/mmc Hf(0001) on Pmn2₁ Te₂SO₇(110)", "family": "metals on semiconductors and insulators", "design": {"substrate": "Te2SO7", "film": "Hf", "fit": 1}, "method": "One abrupt interface between two stoichiometric slabs in vacuum, at 0 K, with the film strained to the substrate. Indices are on the axes of each space group's standard setting. Each crystal was relaxed beforehand in r²SCAN+rVV10 in VASP. The learned potential PET-MAD ranked its faces and endings, and with D3 chose the arrangement, and but for magnetic metals and some other magnets set the film's thinning and inner displacements and each slab's far face, which DFT holds as they are. r²SCAN+rVV10 in our DFT code (PAW, 480 eV, dipole correction) relaxed up to 6 Å on each side of the interface, and the same atoms of each slab alone, for up to three pairs of endings. The values are those of the pair with the highest work of separation less the cost of its two cuts, which is the potential's less what the bare slabs gain in DFT. Band edges are those of the unstrained bulk crystals in HSE06, plus any spin–orbit shift from r²SCAN in VASP, lined up by the atoms' potentials in each slab's middle, and followed to the interface along any field there.", "check_against_measurements": {"summary": "The barriers were compared with published measurements on 249 pairs, whatever face was measured and with a pair's two barriers related by its measured gap, and were 0.45 eV off for electrons and 0.53 for holes (root mean square), with the largest misses on wide gaps. Their differences between two substrates under one metal beat predicting none, though for electrons only narrowly without the gaps of over 5 eV, but those between two metals on one substrate didn't: they were 0.44 eV off against 0.38, though 70% of those measured at 0.2 eV or more had the right sign. The works were compared with those of 62 pairs, mostly from liquid drops on ceramics or glass and then raised by 28% (the median by which the solid metals' calculated surface energies exceed their liquids' measured surface tensions), and were 0.76 J/m² too high on average, most of all on nitrides, SiC and diamond, and their differences were worse than predicting none (1.04 against 0.54 J/m²). The dipole is unchecked. Where two metals' barriers were calculated to differ by 0.65 eV or more, the measured difference was typically a third of that, so a ranking of metals is the calculation's, and may not hold in real contacts. The 25 electron barriers that were calculated at 0.6 eV or less, with 1.5 eV or more for holes, were 0.5 eV too low on average. About a fifth of the library was added after this comparison: most of its magnets, ordered alloys and semimetals, every crystal of over 24 atoms, and those with Pr, Nd or a noble gas. Eleven electron barriers with those metals, seven of them Cr's, were then 0.77 eV off, or 0.43 without Cr on BN, which was 2.2 eV too low. Three more were stopped unfinished.", "properties": {"electron barrier": {"bar": "missed, with an error in a change of substrate of 0.63 eV, against a bar of 0.40 and 1.31 for predicting no change", "least_change_taken_as_resolved": "0.65 eV"}, "hole barrier": {"bar": "missed, with an error in a change of substrate of 0.80 eV, against a bar of 0.40 and 1.71 for predicting no change", "least_change_taken_as_resolved": "0.8 eV"}}, "failed": {"a barrier's change between two metals on one substrate": "an error of 0.44 eV, against a bar of 0.40 and 0.38 for predicting no change", "work of separation": "an error in a change of 1.04 J/m², against a bar of 0.45 and 0.54 for predicting no change"}}, "known_limit": "Against measurements of liquid metals on crystals with a gap, this method's works of separation did worse than predicting no change. They are those of ideal, clean faces, and can be many times the measured ones, above all on diamond, SiC and nitrides.", "warnings": ["Nothing tests how far the two crystals would react in time, or whether this interface could be grown. Other faces, endings or oxygen contents can give very different values."], "caution": "Some of these results are doubtful; see the notes after them.", "substrate": {"formula": "Te2SO7", "space_group": "Pmn2_1", "lattice_lengths_A": [8.824, 6.931, 4.598], "face": "(110)", "cells_in_the_ending": 1, "outer_planes_before_relaxing": "O₂, O at 0.5 Å, TeS at 1.0 Å, TeO₂ at 1.6 Å", "on_the_relaxed_bare_face": "each element's outermost atom lies at a depth of 0.0 Å for O, 0.9 Å for Te and 1.3 Å for S", "hse06_gap_eV": 4.83, "r2scan_rvv10_gap_without_spin_orbit_coupling_eV": 4.11, "spin_orbit_coupling_included": true, "bare_ionisation_energy_eV": 8.29, "bare_electron_affinity_eV": 3.47}, "film": {"formula": "Hf", "space_group": "P6_3/mmc", "lattice_lengths_A": [3.183, 3.183, 5.022], "face": "(0001)", "cells_in_the_ending": 1, "outer_planes_before_relaxing": "Hf, Hf at 2.5 Å", "note": "The lattice lengths are the unstrained crystal's, and the bare levels the strained film's.", "bare_work_function_eV": 4.64}, "fit": "12 cells of Hf(0001) on 2 of Te₂SO₇(110), with [1-210] along [001], in 103.2 Å² and 220 atoms; the film is strained by +1.8% and −3.7% in the plane and +0.1% along its normal", "values": {"electron_barrier_eV": 1.38, "hole_barrier_eV": 3.45, "work_of_separation_J_per_m2": 3.74, "shortest_distance_across_A": 1.96, "interface_dipole_eV": -0.2}, "standard_errors": {}, "definitions": {"electron_barrier_eV": "The substrate's conduction edge less the Fermi level.", "hole_barrier_eV": "The Fermi level less the substrate's valence edge.", "work_of_separation_J_per_m2": "The energy to part the interface into two relaxed slabs, with the film still strained.", "shortest_distance_across_A": "The shortest distance between an atom of the substrate and one of the film.", "interface_dipole_eV": "How far joining raises the film's levels against the substrate's, from where a common vacuum level puts them."}, "search": ["the learned potential PET-MAD, with D3's dispersion, relaxed 32 placings, and has a work of separation of 3.85 J/m² for this one", "Te₂SO₇ ends, before relaxing and in one cell of its face, in O₂, O at 0.5 Å, TeS at 1.0 Å, TeO₂ at 1.6 Å", "Hf ends, before relaxing and in one cell of its face, in Hf, Hf at 2.5 Å"], "other_endings": [], "bonding": "shortest distance across 1.96 Å (Hf–O, the film's atom first); contacts within 1.17 times their covalent radii and 0.7 Å of both atoms' shortest: Hf–O 15.5 per nm² at 1.96–2.48 Å, Hf–Te 1.9 per nm² at 2.80–2.81 Å, Hf–S 1.0 per nm² at 2.89 Å", "structure": {"cell_A": [[9.196, 0.0, 0.0], [0.0, 11.221, 0.0], [0.0, 0.0, 48.0]], "symbols": "O O O Te S O Te O O O O O O Te O S Te O O O O O O Te S O Te O O O O O O Te O S Te O O O O O O Te S O Te O O O O O O Te O S Te O O O O O O Te S O Te O O O O O O Te O S Te O O O O O O Te S O Te O O O O O O Te O S Te O O O O O O Te S O Te O O O O O O Te O S Te O O O O O O Te S O Te O O O O O O Te O S Te O O O O O O Te S O Te O O O O O O Te O S Te O O O Hf Hf Hf Hf Hf Hf Hf Hf Hf Hf Hf Hf Hf Hf Hf Hf Hf Hf Hf Hf Hf Hf Hf Hf Hf Hf Hf Hf Hf Hf Hf Hf Hf Hf Hf Hf Hf Hf Hf Hf Hf Hf Hf Hf Hf Hf Hf Hf Hf Hf Hf Hf Hf Hf Hf Hf Hf Hf Hf Hf", "substrate_atoms": 160, "positions_from_the_learned_potential_A": [[0.28, 1.24, 7.54], [1.91, 3.86, 7.17], [3.41, 10.55, 7.81], [4.96, 3.75, 8.04], [4.25, 0.35, 8.49], [0.48, 5.65, 8.67], [2.21, 8.93, 8.91], [3.87, 8.0, 8.88], [0.66, 10.86, 9.33], [3.39, 1.17, 9.41], [1.04, 3.09, 9.93], [3.0, 4.51, 10.05], [1.58, 7.55, 10.21], [4.5, 6.62, 10.21], [2.77, 9.85, 10.5], [1.92, 3.96, 10.85], [2.27, 0.39, 11.18], [1.07, 5.04, 11.42], [4.0, 0.44, 12.0], [2.37, 3.08, 11.92], [0.14, 8.0, 12.8], [1.7, 10.61, 12.87], [3.4, 6.07, 13.29], [4.58, 10.69, 13.67], [4.24, 7.16, 13.88], [0.42, 1.23, 14.28], [2.28, 4.47, 14.44], [4.0, 3.67, 14.56], [0.72, 6.54, 14.67], [3.4, 7.99, 14.8], [1.1, 9.95, 15.5], [3.02, 0.17, 15.63], [1.7, 3.04, 15.73], [4.58, 2.25, 15.85], [2.72, 5.48, 16.01], [1.94, 10.78, 16.41], [2.28, 7.25, 16.63], [1.1, 0.64, 17.01], [4.0, 7.32, 17.43], [2.43, 9.93, 17.49], [0.14, 3.72, 18.25], [1.7, 6.33, 18.32], [3.4, 1.79, 18.74], [4.58, 6.4, 19.12], [4.24, 2.88, 19.33], [0.42, 8.17, 19.73], [2.28, 0.19, 19.89], [4.0, 10.61, 20.01], [0.72, 2.26, 20.12], [3.4, 3.71, 20.25], [1.1, 5.66, 20.95], [3.02, 7.11, 21.08], [1.7, 9.98, 21.18], [4.58, 9.19, 21.3], [2.72, 1.2, 21.47], [1.94, 6.5, 21.86], [2.28, 2.97, 22.08], [1.1, 7.58, 22.46], [4.0, 3.04, 22.88], [2.43, 5.65, 22.94], [9.19, 0.09, 23.89], [1.75, 2.19, 23.91], [3.53, 9.54, 24.44], [4.52, 2.37, 24.62], [4.71, 10.5, 24.65], [0.65, 4.03, 25.45], [2.46, 8.11, 25.47], [4.2, 7.15, 25.41], [1.15, 10.11, 25.68], [4.76, 10.99, 26.0], [1.58, 1.59, 27.12], [2.93, 3.6, 27.52], [1.85, 6.33, 26.6], [4.71, 5.54, 26.33], [2.9, 8.74, 27.22], [1.87, 2.73, 27.93], [0.37, 10.3, 28.73], [0.61, 3.46, 28.35], [3.51, 10.81, 29.59], [2.32, 2.27, 29.42], [4.88, 1.24, 7.54], [6.51, 3.86, 7.17], [8.01, 10.55, 7.81], [0.36, 3.75, 8.04], [8.85, 0.35, 8.49], [5.08, 5.65, 8.67], [6.81, 8.93, 8.91], [8.47, 8.0, 8.88], [5.26, 10.86, 9.33], [7.98, 1.17, 9.41], [5.64, 3.09, 9.93], [7.6, 4.51, 10.05], [6.18, 7.55, 10.21], [9.1, 6.62, 10.21], [7.36, 9.85, 10.5], [6.52, 3.96, 10.85], [6.87, 0.39, 11.18], [5.67, 5.04, 11.42], [8.59, 0.44, 12.0], [6.97, 3.08, 11.92], [4.73, 8.0, 12.8], [6.3, 10.61, 12.87], [8.0, 6.07, 13.29], [9.18, 10.69, 13.67], [8.83, 7.16, 13.88], [5.02, 1.23, 14.28], [6.88, 4.47, 14.44], [8.6, 3.67, 14.56], [5.32, 6.54, 14.67], [8.0, 7.99, 14.8], [5.7, 9.95, 15.5], [7.62, 0.17, 15.63], [6.3, 3.04, 15.73], [9.18, 2.25, 15.85], [7.31, 5.48, 16.01], [6.54, 10.78, 16.41], [6.88, 7.25, 16.63], [5.7, 0.64, 17.01], [8.6, 7.32, 17.43], [7.03, 9.93, 17.49], [4.73, 3.72, 18.25], [6.3, 6.33, 18.32], [8.0, 1.79, 18.74], [9.18, 6.4, 19.12], [8.83, 2.88, 19.33], [5.02, 8.17, 19.73], [6.88, 0.19, 19.89], [8.6, 10.61, 20.01], [5.32, 2.26, 20.12], [8.0, 3.71, 20.25], [5.7, 5.66, 20.95], [7.62, 7.11, 21.08], [6.3, 9.98, 21.18], [9.18, 9.19, 21.3], [7.31, 1.2, 21.47], [6.54, 6.5, 21.86], [6.88, 2.97, 22.08], [5.7, 7.58, 22.46], [8.6, 3.04, 22.88], [7.03, 5.65, 22.94], [4.34, 0.43, 23.7], [6.32, 2.37, 24.0], [8.75, 9.01, 24.26], [0.01, 2.39, 24.66], [9.05, 10.33, 24.99], [4.48, 4.4, 24.87], [7.44, 7.55, 25.11], [8.85, 6.27, 24.73], [5.89, 9.85, 24.13], [8.0, 10.66, 25.92], [5.09, 1.37, 28.52], [6.24, 2.98, 27.04], [6.54, 5.83, 25.98], [0.09, 5.65, 26.54], [8.39, 7.65, 26.76], [5.97, 2.52, 28.37], [5.83, 7.73, 28.57], [5.31, 3.66, 29.2], [6.59, 10.81, 29.81], [7.27, 2.29, 29.16], [0.46, 3.5, 40.83], [0.47, 1.69, 38.4], [0.47, 3.46, 35.84], [0.44, 1.75, 33.15], [0.54, 3.52, 30.51], [0.46, 9.11, 40.83], [0.47, 7.3, 38.4], [0.47, 9.07, 35.84], [0.45, 7.21, 33.4], [0.54, 8.83, 31.05], [8.12, 6.31, 40.83], [8.13, 4.5, 38.4], [8.13, 6.26, 35.84], [8.19, 4.49, 33.33], [8.11, 6.25, 30.82], [6.59, 3.5, 40.83], [6.6, 1.69, 38.4], [6.6, 3.46, 35.84], [6.57, 1.65, 33.22], [6.69, 3.6, 30.95], [8.12, 0.7, 40.83], [8.13, 10.11, 38.4], [8.13, 0.65, 35.84], [8.16, 10.18, 33.3], [8.08, 0.67, 30.68], [6.59, 9.11, 40.83], [6.6, 7.3, 38.4], [6.6, 9.07, 35.84], [6.61, 7.27, 33.29], [6.69, 9.1, 30.91], [5.06, 6.31, 40.83], [5.06, 4.5, 38.4], [5.07, 6.26, 35.84], [5.03, 4.52, 33.29], [4.98, 6.37, 30.9], [3.53, 3.5, 40.83], [3.53, 1.69, 38.4], [3.53, 3.46, 35.84], [3.52, 1.68, 33.16], [3.61, 3.49, 30.75], [5.06, 0.7, 40.83], [5.06, 10.11, 38.4], [5.07, 0.65, 35.84], [5.06, 10.09, 33.34], [4.98, 0.4, 30.72], [3.53, 9.11, 40.83], [3.53, 7.3, 38.4], [3.53, 9.07, 35.84], [3.45, 7.43, 33.19], [3.16, 8.93, 29.13], [1.99, 6.31, 40.83], [2.0, 4.5, 38.4], [2.0, 6.26, 35.84], [2.03, 4.47, 33.24], [1.95, 6.22, 30.85], [1.99, 0.7, 40.83], [2.0, 10.11, 38.4], [2.0, 0.65, 35.84], [2.01, 10.17, 33.35], [1.99, 0.54, 30.73]], "relaxed_positions_A": [[0.28, 1.24, 7.54], [1.91, 3.86, 7.17], [3.41, 10.55, 7.81], [4.96, 3.75, 8.04], [4.25, 0.35, 8.49], [0.48, 5.65, 8.67], [2.21, 8.93, 8.91], [3.87, 8.0, 8.88], [0.66, 10.86, 9.33], [3.39, 1.17, 9.41], [1.04, 3.09, 9.93], [3.0, 4.51, 10.05], [1.58, 7.55, 10.21], [4.5, 6.62, 10.21], [2.77, 9.85, 10.5], [1.92, 3.96, 10.85], [2.27, 0.39, 11.18], [1.07, 5.04, 11.42], [4.0, 0.44, 12.0], [2.37, 3.08, 11.92], [0.14, 8.0, 12.8], [1.7, 10.61, 12.87], [3.4, 6.07, 13.29], [4.58, 10.69, 13.67], [4.24, 7.16, 13.88], [0.42, 1.23, 14.28], [2.28, 4.47, 14.44], [4.0, 3.67, 14.56], [0.72, 6.54, 14.67], [3.4, 7.99, 14.8], [1.1, 9.95, 15.5], [3.02, 0.17, 15.63], [1.7, 3.04, 15.73], [4.58, 2.25, 15.85], [2.72, 5.48, 16.01], [1.94, 10.78, 16.41], [2.28, 7.25, 16.63], [1.1, 0.64, 17.01], [4.0, 7.32, 17.43], [2.43, 9.93, 17.49], [0.14, 3.72, 18.25], [1.7, 6.33, 18.32], [3.4, 1.79, 18.74], [4.58, 6.4, 19.12], [4.24, 2.88, 19.33], [0.42, 8.17, 19.73], [2.28, 0.19, 19.89], [4.0, 10.61, 20.01], [0.72, 2.26, 20.12], [3.4, 3.71, 20.25], [1.1, 5.66, 20.95], [3.02, 7.11, 21.08], [1.7, 9.98, 21.18], [4.58, 9.19, 21.3], [2.72, 1.2, 21.47], [1.94, 6.5, 21.86], [2.28, 2.97, 22.08], [1.1, 7.58, 22.46], [4.0, 3.04, 22.88], [2.43, 5.65, 22.94], [9.11, 0.1, 23.71], [1.75, 2.18, 23.87], [3.55, 9.55, 24.35], [4.54, 2.41, 24.63], [4.73, 10.52, 24.57], [0.58, 4.04, 25.32], [2.47, 8.11, 25.39], [4.19, 7.12, 25.31], [1.18, 10.22, 25.48], [4.79, 10.98, 25.94], [1.51, 1.69, 27.14], [2.94, 3.64, 27.46], [1.88, 6.31, 26.42], [4.71, 5.58, 26.34], [2.88, 8.75, 27.09], [1.87, 2.81, 27.94], [0.34, 10.31, 28.71], [0.67, 3.62, 28.38], [3.48, 10.82, 29.63], [2.33, 2.34, 29.41], [4.88, 1.24, 7.54], [6.51, 3.86, 7.17], [8.01, 10.55, 7.81], [0.36, 3.75, 8.04], [8.85, 0.35, 8.49], [5.08, 5.65, 8.67], [6.81, 8.93, 8.91], [8.47, 8.0, 8.88], [5.26, 10.86, 9.33], [7.98, 1.17, 9.41], [5.64, 3.09, 9.93], [7.6, 4.51, 10.05], [6.18, 7.55, 10.21], [9.1, 6.62, 10.21], [7.36, 9.85, 10.5], [6.52, 3.96, 10.85], [6.87, 0.39, 11.18], [5.67, 5.04, 11.42], [8.59, 0.44, 12.0], [6.97, 3.08, 11.92], [4.73, 8.0, 12.8], [6.3, 10.61, 12.87], [8.0, 6.07, 13.29], [9.18, 10.69, 13.67], [8.83, 7.16, 13.88], [5.02, 1.23, 14.28], [6.88, 4.47, 14.44], [8.6, 3.67, 14.56], [5.32, 6.54, 14.67], [8.0, 7.99, 14.8], [5.7, 9.95, 15.5], [7.62, 0.17, 15.63], [6.3, 3.04, 15.73], [9.18, 2.25, 15.85], [7.31, 5.48, 16.01], [6.54, 10.78, 16.41], [6.88, 7.25, 16.63], [5.7, 0.64, 17.01], [8.6, 7.32, 17.43], [7.03, 9.93, 17.49], [4.73, 3.72, 18.25], [6.3, 6.33, 18.32], [8.0, 1.79, 18.74], [9.18, 6.4, 19.12], [8.83, 2.88, 19.33], [5.02, 8.17, 19.73], [6.88, 0.19, 19.89], [8.6, 10.61, 20.01], [5.32, 2.26, 20.12], [8.0, 3.71, 20.25], [5.7, 5.66, 20.95], [7.62, 7.11, 21.08], [6.3, 9.98, 21.18], [9.18, 9.19, 21.3], [7.31, 1.2, 21.47], [6.54, 6.5, 21.86], [6.88, 2.97, 22.08], [5.7, 7.58, 22.46], [8.6, 3.04, 22.88], [7.03, 5.65, 22.94], [4.36, 0.46, 23.65], [6.33, 2.38, 23.98], [8.75, 9.0, 24.21], [0.02, 2.37, 24.63], [9.04, 10.36, 24.86], [4.55, 4.4, 24.88], [7.44, 7.63, 25.22], [8.77, 6.33, 24.7], [5.9, 9.87, 24.03], [8.01, 10.72, 25.81], [5.08, 1.35, 28.53], [6.12, 2.97, 27.0], [6.53, 5.88, 25.98], [0.11, 5.67, 26.45], [8.49, 7.66, 26.78], [5.93, 2.51, 28.35], [5.68, 7.8, 28.58], [5.29, 3.64, 29.22], [6.62, 10.85, 29.84], [7.26, 2.34, 29.07], [0.54, 3.51, 40.82], [0.55, 1.7, 38.39], [0.55, 3.47, 35.83], [0.51, 1.77, 33.2], [0.63, 3.62, 30.58], [0.54, 9.12, 40.82], [0.55, 7.31, 38.39], [0.55, 9.08, 35.83], [0.57, 7.18, 33.42], [0.53, 8.85, 31.1], [8.21, 6.31, 40.82], [8.21, 4.51, 38.39], [8.21, 6.27, 35.83], [8.27, 4.48, 33.29], [8.22, 6.27, 30.86], [6.67, 3.51, 40.82], [6.68, 1.7, 38.39], [6.68, 3.47, 35.83], [6.6, 1.68, 33.24], [6.75, 3.59, 30.9], [8.21, 0.7, 40.82], [8.21, 10.12, 38.39], [8.21, 0.66, 35.83], [8.23, 10.2, 33.31], [8.09, 0.71, 30.75], [6.67, 9.12, 40.82], [6.68, 7.31, 38.39], [6.68, 9.08, 35.83], [6.73, 7.29, 33.31], [6.74, 9.14, 30.91], [5.14, 6.31, 40.82], [5.15, 4.51, 38.39], [5.15, 6.27, 35.83], [5.14, 4.52, 33.32], [5.15, 6.31, 30.91], [3.61, 3.51, 40.82], [3.61, 1.7, 38.39], [3.62, 3.47, 35.83], [3.57, 1.64, 33.2], [3.69, 3.48, 30.82], [5.14, 0.7, 40.82], [5.15, 10.12, 38.39], [5.15, 0.66, 35.83], [5.17, 10.11, 33.36], [4.99, 0.39, 30.72], [3.61, 9.12, 40.82], [3.61, 7.31, 38.39], [3.62, 9.08, 35.83], [3.61, 7.41, 33.23], [2.98, 9.02, 29.02], [2.08, 6.31, 40.82], [2.08, 4.51, 38.39], [2.08, 6.27, 35.83], [2.1, 4.45, 33.27], [2.05, 6.31, 30.94], [2.08, 0.7, 40.82], [2.08, 10.12, 38.39], [2.08, 0.66, 35.83], [2.11, 10.15, 33.33], [1.99, 0.61, 30.73]], "largest_force_eV_per_A": 0.161}, "notes_on_the_results": {"warnings": ["The joined cell has rearranged, moving an atom of Te in Te₂SO₇ by 2.6 Å and an atom of Hf in Hf by 1.9 Å, and another search could end elsewhere.", "The crystals have begun to react or mix, and the values include that. These atoms have lost at least half of their shortest bonds to their own crystal, and are bonded to the other: 3 O of Te₂SO₇ (from Te to Hf) and 2 Te of Te₂SO₇ (from O to Hf)."]}, "run_times": ["structure search with the learned potential PET-MAD and D3 (220 atoms): 1,227 s on 16 vCPUs (AMD EPYC).", "r²SCAN+rVV10 potentials and edges of a bulk crystal in our DFT code (20 atoms): 8 s on 16 vCPUs (AMD EPYC).", "HSE06 band edges of a bulk crystal in our DFT code (20 atoms): 12 s on 16 vCPUs (Intel Xeon).", "r²SCAN+rVV10 relaxation of a slab in our DFT code, 3 runs (60 to 220 atoms): 75 to 1,560 s each on 16 vCPUs (AMD EPYC, Intel Xeon).", "r²SCAN+rVV10 single point of a slab in our DFT code (220 atoms): 741 s on 60 vCPUs (Intel Xeon).", "r²SCAN+rVV10 single point of a slab in our DFT code, 2 runs (60 to 160 atoms): 60 to 236 s each on 16 vCPUs (AMD EPYC, Intel Xeon)."]}